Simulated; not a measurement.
{"series": "Single impacts of Ar on bare Si(100), with buckled dimers (p(2×2)), after adding 13.5 F per nm², along the normal, aimed at a point 0.1 Å from the highest atom, which is F", "what_changes": "the impact's energy", "about": "These values are gathered from the members' own records, and the series may have further members that aren't given here. A pair of members is compared in the methods that have both. The methods disagree on it if two put it in opposite orders, each by more than any stated margin, and it's otherwise too close to tell if one is within that margin. Signs are counted likewise. A percentage is null where the mean size is within the margin. Agreement between methods doesn't show that they're right.", "quantities": [{"quantity": "the share of its energy that the projectile takes away, in %", "methods_and_checks": ["Each value is from one trajectory of a neutral atom into a slab at rest, by Born–Oppenheimer dynamics in VASP in the functional that is named. It hasn't been checked against measurements. The periodic cells are small, which can change what leaves and the damage. Such cells were tested against much larger ones with Ar, on a learned potential. Where either cell lost an atom off its top, both lost as many in about 70%. The counts of broken bonds differed by 28% of their mean. Bonds are judged by distance."], "members": [{"member": "15 eV", "note": "In r²SCAN: The Ar is reflected, and keeps 0.59 eV (3.9% of its energy). Nothing else leaves within 534 fs. Once relaxed, atoms of the slab that have moved by over 1 Å: 1 F (it began 1.0 Å above the host's top). The furthest move is 8.44 Å. Bonds between its remaining atoms that are broken: 1 Si–F. New ones: 1 Si–F (1.84 Å). Its own record lists a doubt.", "r²SCAN": 3.9, "PBEsol": 4.9, "RPBE": 7.5}, {"member": "25 eV", "note": "In r²SCAN: The Ar is reflected, and keeps 0.84 eV (3.4% of its energy). Nothing else leaves within 530 fs. The impact reaches the slab's back, so the slab wasn't relaxed. Its own record lists a doubt.", "r²SCAN": 3.4}, {"member": "35 eV", "note": "In r²SCAN: The Ar is reflected, and keeps 1.10 eV (3.1% of its energy). Nothing else leaves within 531 fs. The impact reaches the slab's back, so the slab wasn't relaxed. Its own record lists a doubt.", "r²SCAN": 3.1}, {"member": "50 eV", "note": "In r²SCAN: The Ar is reflected, and keeps 1.33 eV (2.7% of its energy). Nothing else leaves within 530 fs. The impact reaches the slab's back, so the slab wasn't relaxed. Its own record lists a doubt.", "r²SCAN": 2.7}, {"member": "75 eV", "note": "In r²SCAN: The Ar is reflected, and keeps 1.77 eV (2.4% of its energy). Knocked out through the back: Si. The impact reaches the slab's back, so the slab wasn't relaxed. Its own record lists a doubt.", "r²SCAN": 2.4}]}, {"quantity": "the projectile's greatest depth beneath the host's highest atom, in Å", "methods_and_checks": ["Each value is from one trajectory of a neutral atom into a slab at rest, by Born–Oppenheimer dynamics in VASP in the functional that is named. It hasn't been checked against measurements."], "members": [{"member": "15 eV", "note": "Its own record lists a doubt.", "r²SCAN": -0.81, "PBEsol": -0.65, "RPBE": -0.92}, {"member": "25 eV", "note": "Its own record lists a doubt.", "r²SCAN": -0.31}, {"member": "35 eV", "note": "Its own record lists a doubt.", "r²SCAN": -0.01}, {"member": "50 eV", "note": "Its own record lists a doubt.", "r²SCAN": 0.31}, {"member": "75 eV", "note": "Its own record lists a doubt.", "r²SCAN": 0.74}]}, {"quantity": "the greatest kinetic energy of any of the slab's atoms, in eV", "methods_and_checks": ["Each value is from one trajectory of a neutral atom into a slab at rest, by Born–Oppenheimer dynamics in VASP in the functional that is named. It hasn't been checked against measurements."], "members": [{"member": "15 eV", "note": "Its own record lists a doubt.", "r²SCAN": 9.78, "PBEsol": 10.06, "RPBE": 9.51}, {"member": "25 eV", "note": "Its own record lists a doubt.", "r²SCAN": 17.64}, {"member": "35 eV", "note": "Its own record lists a doubt.", "r²SCAN": 25.65}, {"member": "50 eV", "note": "Its own record lists a doubt.", "r²SCAN": 38.18}, {"member": "75 eV", "note": "Its own record lists a doubt.", "r²SCAN": 59.06}]}, {"quantity": "the potential energy at the step with the greatest force on the projectile, in eV", "methods_and_checks": ["Single points in VASP on structures from one r²SCAN trajectory for each member, counted from the slab at rest and the projectile far away. All the methods share those structures, and what an impact leaves is partly chance, so their agreement doesn't make a jump between members a trend. No such energy has been checked against a measurement."], "members": [{"member": "15 eV", "note": "Its own record lists a doubt.", "r²SCAN": 5.89, "r²SCAN+rVV10": 5.8, "PBEsol": 5.58, "RPBE": 6.2}, {"member": "25 eV", "note": "Its own record lists a doubt.", "r²SCAN": 9.55, "r²SCAN+rVV10": 9.45, "PBEsol": 9.06, "RPBE": 9.82}, {"member": "35 eV", "note": "Its own record lists a doubt.", "r²SCAN": 13.3, "r²SCAN+rVV10": 13.19, "PBEsol": 12.64, "RPBE": 13.54}, {"member": "50 eV", "note": "Its own record lists a doubt.", "r²SCAN": 19.14, "r²SCAN+rVV10": 19.01, "PBEsol": 18.28, "RPBE": 19.4}, {"member": "75 eV", "note": "Its own record lists a doubt.", "r²SCAN": 27.71, "r²SCAN+rVV10": 27.57, "PBEsol": 26.65, "RPBE": 27.97}], "agreement": {"margin": 0.2, "all methods": {"on_each_member's_sign": {"agree": 5, "disagree": 0}, "on_each_pair's_order": {"agree": 10, "disagree": 0}}, "r²SCAN+rVV10 against r²SCAN": {"on_each_member's_sign": {"agree": 5, "disagree": 0}, "on_each_pair's_order": {"agree": 10, "disagree": 0}, "mean_difference": -0.114, "mean_absolute_difference_as_percent_of_the_mean_size": 0.8, "mean_absolute_difference_in_changes_between_members_as_percent_of_their_mean_size": 0.2}, "PBEsol against r²SCAN": {"on_each_member's_sign": {"agree": 5, "disagree": 0}, "on_each_pair's_order": {"agree": 10, "disagree": 0}, "mean_difference": -0.676, "mean_absolute_difference_as_percent_of_the_mean_size": 4.5, "mean_absolute_difference_in_changes_between_members_as_percent_of_their_mean_size": 3.5}, "RPBE against r²SCAN": {"on_each_member's_sign": {"agree": 5, "disagree": 0}, "on_each_pair's_order": {"agree": 10, "disagree": 0}, "mean_difference": 0.268, "mean_absolute_difference_as_percent_of_the_mean_size": 1.8, "mean_absolute_difference_in_changes_between_members_as_percent_of_their_mean_size": 0.3}}}]}